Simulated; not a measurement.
{"series": "Thermal ALD on D0₂₃-ZrAl₃(110) with Al(N(CH3)2)3 and then H2", "what_changes": "the metal's precursor", "about": "These values are gathered from the members' own records, and the series may have further members that aren't given here. A pair of members is compared in the methods that have both. The methods disagree on it if two put it in opposite orders, each by more than any stated margin, and it's otherwise too close to tell if one is within that margin. Signs are counted likewise. A percentage is null where the mean size is within the margin. Agreement between methods doesn't show that they're right.", "quantities": [{"quantity": "the lowest temperature at which the film grows, limited or not, in K", "methods_and_checks": ["Our own mean-field simulations of thermal ALD on one face of the film, every 25 °C from 50 to 650 °C, with rate constants from plane-wave DFT: rev-vdW-DF2's structures and vibrations, and each functional's single points. Doses are 10 Pa of the precursor for 2 s and 100 Pa of each co-reactant for 10 s. optB88-vdW is close kin to rev-vdW-DF2, and RPBE has no dispersion, which can give a molecule a false barrier to landing. The model has only the film's own surface and buries free carbon only where a quantity says so, so it can miss the decomposition that ends a real window. It assumes that by-products never return, so that an uphill cycle can run, that a dose of Si or B limits itself, and that just one layer of a compound film can react in a cycle, and mixes freely. It also assumes that H and a co-reactant's own species don't crowd the precursor's, though in DFT's layers they do. Many windows rest on that, so a note gives rev-vdW-DF2's value with shared crowding where it differs. Each cycle has its own list of steps, whose choice can change a carbon-bearing precursor's growth hundreds of times, and decide whether there is any. A full layer can jam, since a step's products need their whole size in it, which can give a false lack of growth. Growth can be very sensitive to those sizes: making one residue 7% smaller cut one cycle's a hundredfold, and giving fragments that differ only in H their own sizes, in place of one, moved some onsets by over 200 K, in several functionals alike. Growth counts as the film's where it's near its composition, the precursor doesn't go on depositing with its residues, and no one foreign solid stays favoured, with over one atom a nm² of its foreign elements on the face, through all the doses (in unlimited growth, the precursor's) of the last cycle, or of most of the last ones where they swing. One usually is after some dose, so a real film may be impure. Growth doesn't count as self-limited where a longer dose of the precursor, or of a co-reactant with Al or Zn, was found to raise the deposit steeply, to several layers. All four functionals put every checked deposition from a halide, a carbonyl or RuO4 too far uphill, by about half of its enthalpy's mean size, so a lack of growth, or etching, may be false even where they agree. This model missed our pass mark against published processes (70% of each outcome right, and temperatures within 50 K, better than guessing their median and 75% in order). So did an earlier version, whose cases guided its changes. It ran at its own doses, on flat faces, and is fitted to no case, but wasn't built blind to any. Growth counted, self-limited or not, at any temperature that the paper tried, unless one foreign solid stayed favoured. The figures are rev-vdW-DF2's. Its new cases are too few for a pass. Of 6 processes that grew the metal, it grew it in 3, but all of those are just old cases with one more dose. In 6 that grew an oxide or a nitride, it grew no metal, but nothing else either. For 7 precursors, its temperatures of decomposition were a mean 219 K from the published ones (42% of the absolute temperature; +162 K with its sign), or 120 K (23%; +40 K) if their carbon can become graphite, against 85 K for guessing their median. Many of the published ones are only upper bounds, and one is disputed. On the old cases, which are no test of the changes, it grew the metal in 19 of the 24 that did (RPBE in 4, and rev-vdW-DF2 in 2 if every adsorbate crowds every other), and wrongly in 3 of the 11 that didn't. It was off by 78 K (16%; +58 K) in 18 lowest reported temperatures of growth, against 47 K for guessing, and by 267 K (50%; +255 K) in 8 of decomposition, or 126 K (24%; +37 K) with graphite, against 86 K. Temperatures outside 50 to 650 °C count as those ends, and without graphite 9 of the 15 precursors didn't decompose below 650 °C. Most of the processes that grew the metal burn the ligands of Ru, Rh or Ir, and none confirms the model's growth from a chloride, or of a silicide or an aluminide. The model also missed our pass mark on published processes for Co, Cu, Ni, Pt, W and four nitrides, with no silicide or aluminide among them. They were listed beforehand, but the model was then changed after runs on closely related cycles, and a few weren't calculated. In rev-vdW-DF2 it grew the metal in 13 of 15 that did (7 if every adsorbate crowds every other, and 4 in RPBE), though two of those were only a Cu precursor's own decomposition. The count stayed at 13 until more of nitrogen's steps were added, which made it 14, but that came after these results had been seen, so the gain is no test. It grew the metal in just 2 of 12 more that had been set aside as poorer tests. It grew a conducting nitride in 2 of 10 that did, and only from 450 °C. Of 28 that gave an oxide, another nitride or nothing, it wrongly grew the conductor in 11 (4 with that crowding), and nothing in 14. With O₂ or O₃ as the only co-reactant, all 12 processes of Co, Cu, Ni and W really gave oxides, but it gave the metal in 7. It was off by a mean 122 K (23% of the absolute temperature; +89 K with its sign) in 11 lowest reported temperatures of growth, most of all on the nitrides, against 79 K for guessing their median. In 11 temperatures of decomposition, many only bounds and none on Cu or Ni, it was off by 264 K (51%; +264 K), or 135 K (26%; +84 K) with graphite, against 66 K. Those figures count as 650 °C the 2 that didn't grow below that, and the 7 that didn't decompose (1 with graphite)."], "members": [{"member": "Zr(CH3)2Cp2", "note": "None up to 923 K in rev-vdW-DF2, r²SCAN+rVV10, optB88-vdW and RPBE. In rev-vdW-DF2 and r²SCAN+rVV10 it may lie at a temperature above 673 K whose equations couldn't be integrated. With shared crowding, 873 K. The precursor's carbon has no sink in the model's main runs, so any that stays shuts the face, and limits the growth by assumption. A lack of deposition by the precursor alone, or a window's upper end, is therefore no sign that it's stable. In the other limit, if its carbon can also become graphite with no barrier, which may be too easy, the precursor alone first goes on depositing at 500 °C in rev-vdW-DF2. Only bare C atoms and chains become graphite, so any other fragments can jam the face, and delay that by over 100 K. Near or below the simulated amounts of N*, DFT's layers rebuild the face or react, so their saturation is unsure, and a real face may go on reacting."}, {"member": "Zr(CH3O)(MeCp)2(CH3)", "note": "None up to 923 K in rev-vdW-DF2, r²SCAN+rVV10, optB88-vdW and RPBE. In rev-vdW-DF2 and r²SCAN+rVV10 it may lie at a temperature above 673 K whose equations couldn't be integrated. The precursor's carbon has no sink in the model's main runs, so any that stays shuts the face, and limits the growth by assumption. A lack of deposition by the precursor alone, or a window's upper end, is therefore no sign that it's stable. In the other limit, if its carbon can also become graphite with no barrier, which may be too easy, the precursor alone still stops up to 650 °C in rev-vdW-DF2. Other residues, or fragments that don't reach bare C, can still shut the face, so that is no sign of stability either. Near or below the simulated amounts of N*, DFT's layers rebuild the face or react, so their saturation is unsure, and a real face may go on reacting."}, {"member": "Zr(N(CH3)2)3Cp", "note": "None up to 923 K in rev-vdW-DF2, r²SCAN+rVV10, optB88-vdW and RPBE. In rev-vdW-DF2 and r²SCAN+rVV10 it may lie at a temperature above 673 K whose equations couldn't be integrated. The precursor's carbon has no sink in the model's main runs, so any that stays shuts the face, and limits the growth by assumption. A lack of deposition by the precursor alone, or a window's upper end, is therefore no sign that it's stable. In the other limit, if its carbon can also become graphite with no barrier, which may be too easy, the precursor alone first goes on depositing at 500 °C in rev-vdW-DF2. Only bare C atoms and chains become graphite, so any other fragments can jam the face, and delay that by over 100 K. Near or below the simulated amounts of N*, DFT's layers rebuild the face or react, so their saturation is unsure, and a real face may go on reacting."}, {"member": "Zr(N(CH3)2)4", "note": "None up to 923 K in rev-vdW-DF2, r²SCAN+rVV10, optB88-vdW and RPBE. In rev-vdW-DF2 and r²SCAN+rVV10 it may lie at a temperature above 673 K whose equations couldn't be integrated. The cycles already deposit from 523 K in r²SCAN+rVV10 (solid ZrC) and 498 K in optB88-vdW (solid ZrC), and only the favouring of that solid keeps this from counting. How much of it would form wasn't calculated. Any metal from the precursor by itself grows at this compound face's rates, though it would soon cover the face, so such growth may be false. The precursor's carbon has no sink in the model's main runs, so any that stays shuts the face, and limits the growth by assumption. A lack of deposition by the precursor alone, or a window's upper end, is therefore no sign that it's stable. In the other limit, if its carbon can also become graphite with no barrier, which may be too easy, the precursor alone first goes on depositing at 225 °C in rev-vdW-DF2. Only bare C atoms and chains become graphite, so any other fragments can jam the face, and delay that by over 100 K. In rev-vdW-DF2 the equations couldn't be integrated at some temperatures up to 400 °C, which count as giving no growth. At 350 °C in rev-vdW-DF2 the cycles don't settle, but swing, and their mean is given. Such swings need the model's uniform layer, and may not be real. In rev-vdW-DF2 at 350 °C a dose converts or removes nearly all of the main solid in the one layer within reach, so with a deeper reach it might go on. Near or below the simulated amounts of N*, DFT's layers rebuild the face or react, so their saturation is unsure, and a real face may go on reacting."}, {"member": "ZrBr4", "note": "None up to 923 K in rev-vdW-DF2, r²SCAN+rVV10 and optB88-vdW. In rev-vdW-DF2 and r²SCAN+rVV10 it may lie at a temperature above 673 K whose equations couldn't be integrated. With shared crowding, 873 K. The cycles already deposit from 498 K in rev-vdW-DF2 (solid AlN), 523 K in r²SCAN+rVV10 (solid ZrC) and 473 K in optB88-vdW (solid ZrC), and only the favouring of that solid keeps this from counting. How much of it would form wasn't calculated. In rev-vdW-DF2 the equations couldn't be integrated at some temperatures up to 400 °C, which count as giving no growth. In rev-vdW-DF2 at 350 °C a dose converts or removes nearly all of the main solid in the one layer within reach, so with a deeper reach it might go on. Near or below the simulated amounts of N*, DFT's layers rebuild the face or react, so their saturation is unsure, and a real face may go on reacting.", "RPBE": 473.0}, {"member": "ZrCl4", "note": "None up to 923 K in rev-vdW-DF2, r²SCAN+rVV10 and optB88-vdW. In rev-vdW-DF2 and r²SCAN+rVV10 it may lie at a temperature above 673 K whose equations couldn't be integrated. With shared crowding, 873 K. The cycles already deposit from 548 K in rev-vdW-DF2 (solid AlN) and 623 K in optB88-vdW (solid AlN), and only the favouring of that solid keeps this from counting. How much of it would form wasn't calculated. In rev-vdW-DF2 the equations couldn't be integrated at some temperatures up to 400 °C, which count as giving no growth. In rev-vdW-DF2 at 325 to 350 °C a dose converts or removes nearly all of the main solid in the one layer within reach, so with a deeper reach it might go on. Near or below the simulated amounts of N*, DFT's layers rebuild the face or react, so their saturation is unsure, and a real face may go on reacting.", "RPBE": 473.0}, {"member": "ZrCp2Cl2", "note": "None up to 923 K in rev-vdW-DF2, r²SCAN+rVV10, optB88-vdW and RPBE. In rev-vdW-DF2 and r²SCAN+rVV10 it may lie at a temperature above 673 K whose equations couldn't be integrated. With shared crowding, 848 K. The precursor's carbon has no sink in the model's main runs, so any that stays shuts the face, and limits the growth by assumption. A lack of deposition by the precursor alone, or a window's upper end, is therefore no sign that it's stable. In the other limit, if its carbon can also become graphite with no barrier, which may be too easy, the precursor alone first goes on depositing at 375 °C in rev-vdW-DF2. Only bare C atoms and chains become graphite, so any other fragments can jam the face, and delay that by over 100 K. Near or below the simulated amounts of N*, DFT's layers rebuild the face or react, so their saturation is unsure, and a real face may go on reacting."}, {"member": "ZrCpCl3", "note": "None up to 923 K in rev-vdW-DF2, r²SCAN+rVV10, optB88-vdW and RPBE. In rev-vdW-DF2 and r²SCAN+rVV10 it may lie at a temperature above 673 K whose equations couldn't be integrated. The cycles already deposit from 723 K in optB88-vdW (solid AlN), and only the favouring of that solid keeps this from counting. How much of it would form wasn't calculated. The precursor's carbon has no sink in the model's main runs, so any that stays shuts the face, and limits the growth by assumption. A lack of deposition by the precursor alone, or a window's upper end, is therefore no sign that it's stable. In the other limit, if its carbon can also become graphite with no barrier, which may be too easy, the precursor alone first goes on depositing at 475 °C in rev-vdW-DF2. Only bare C atoms and chains become graphite, so any other fragments can jam the face, and delay that by over 100 K. At 400 °C in optB88-vdW the cycles don't settle, but swing, and their mean is given. Such swings need the model's uniform layer, and may not be real. Near or below the simulated amounts of N*, DFT's layers rebuild the face or react, so their saturation is unsure, and a real face may go on reacting."}, {"member": "ZrF4", "note": "None up to 923 K in rev-vdW-DF2, r²SCAN+rVV10 and optB88-vdW. In rev-vdW-DF2 and r²SCAN+rVV10 it may lie at a temperature above 673 K whose equations couldn't be integrated. With shared crowding, 873 K. The cycles already deposit from 523 K in r²SCAN+rVV10 (solid ZrC) and 623 K in optB88-vdW (solid AlN), and only the favouring of that solid keeps this from counting. How much of it would form wasn't calculated. In rev-vdW-DF2 the equations couldn't be integrated at some temperatures up to 400 °C, which count as giving no growth. AlF or AlF3 or ZrF3 leaves as fast as its vapour pressure in the model allows at 275 to 350 °C in rev-vdW-DF2; 425 °C in r²SCAN+rVV10; 350 and 450 to 475 °C in optB88-vdW. That rate is an upper bound, and the pressure can be several powers of ten off, so any etching, onset or end of growth there is unsure. In rev-vdW-DF2 ZrF4's dose is over 10,000 times its vapour pressure at 50 to 225 °C, so it would probably just condense there. The model doesn't let it, so any growth there may be false. At 325 °C in r²SCAN+rVV10 the cycles don't settle, but swing, and their mean is given. Such swings need the model's uniform layer, and may not be real. Near or below the simulated amounts of N*, DFT's layers rebuild the face or react, so their saturation is unsure, and a real face may go on reacting.", "RPBE": 573.0}, {"member": "ZrI4", "note": "None up to 923 K in rev-vdW-DF2, r²SCAN+rVV10 and optB88-vdW. In rev-vdW-DF2 and r²SCAN+rVV10 it may lie at a temperature above 673 K whose equations couldn't be integrated. With shared crowding, 873 K. The cycles already deposit from 498 K in rev-vdW-DF2 (solid ZrC), 523 K in r²SCAN+rVV10 (solid ZrC) and 498 K in optB88-vdW (solid ZrC), and only the favouring of that solid keeps this from counting. How much of it would form wasn't calculated. In rev-vdW-DF2 the equations couldn't be integrated at some temperatures up to 400 °C, which count as giving no growth. At 325 °C in r²SCAN+rVV10; 325 °C in optB88-vdW the cycles don't settle, but swing, and their mean is given. Such swings need the model's uniform layer, and may not be real. In rev-vdW-DF2 at 325 to 350 °C a dose converts or removes nearly all of the main solid in the one layer within reach, so with a deeper reach it might go on. Near or below the simulated amounts of N*, DFT's layers rebuild the face or react, so their saturation is unsure, and a real face may go on reacting.", "RPBE": 473.0}]}, {"quantity": "the lowest temperature at which one dose of the precursor by itself leaves a C atom a nm² in broken ligands, in K", "methods_and_checks": ["Our own mean-field simulations of thermal ALD on one face of the film, every 25 °C from 50 to 650 °C, with rate constants from plane-wave DFT: rev-vdW-DF2's structures and vibrations, and each functional's single points. Doses are 10 Pa of the precursor for 2 s and 100 Pa of each co-reactant for 10 s. optB88-vdW is close kin to rev-vdW-DF2, and RPBE has no dispersion, which can give a molecule a false barrier to landing. The model has only the film's own surface and buries free carbon only where a quantity says so, so it can miss the decomposition that ends a real window. It assumes that by-products never return, so that an uphill cycle can run, that a dose of Si or B limits itself, and that just one layer of a compound film can react in a cycle, and mixes freely. It also assumes that H and a co-reactant's own species don't crowd the precursor's, though in DFT's layers they do. Many windows rest on that, so a note gives rev-vdW-DF2's value with shared crowding where it differs. Each cycle has its own list of steps, whose choice can change a carbon-bearing precursor's growth hundreds of times, and decide whether there is any. A full layer can jam, since a step's products need their whole size in it, which can give a false lack of growth. Growth can be very sensitive to those sizes: making one residue 7% smaller cut one cycle's a hundredfold, and giving fragments that differ only in H their own sizes, in place of one, moved some onsets by over 200 K, in several functionals alike. Growth counts as the film's where it's near its composition, the precursor doesn't go on depositing with its residues, and no one foreign solid stays favoured, with over one atom a nm² of its foreign elements on the face, through all the doses (in unlimited growth, the precursor's) of the last cycle, or of most of the last ones where they swing. One usually is after some dose, so a real film may be impure. Growth doesn't count as self-limited where a longer dose of the precursor, or of a co-reactant with Al or Zn, was found to raise the deposit steeply, to several layers. All four functionals put every checked deposition from a halide, a carbonyl or RuO4 too far uphill, by about half of its enthalpy's mean size, so a lack of growth, or etching, may be false even where they agree. This model missed our pass mark against published processes (70% of each outcome right, and temperatures within 50 K, better than guessing their median and 75% in order). So did an earlier version, whose cases guided its changes. It ran at its own doses, on flat faces, and is fitted to no case, but wasn't built blind to any. Growth counted, self-limited or not, at any temperature that the paper tried, unless one foreign solid stayed favoured. The figures are rev-vdW-DF2's. Its new cases are too few for a pass. Of 6 processes that grew the metal, it grew it in 3, but all of those are just old cases with one more dose. In 6 that grew an oxide or a nitride, it grew no metal, but nothing else either. For 7 precursors, its temperatures of decomposition were a mean 219 K from the published ones (42% of the absolute temperature; +162 K with its sign), or 120 K (23%; +40 K) if their carbon can become graphite, against 85 K for guessing their median. Many of the published ones are only upper bounds, and one is disputed. On the old cases, which are no test of the changes, it grew the metal in 19 of the 24 that did (RPBE in 4, and rev-vdW-DF2 in 2 if every adsorbate crowds every other), and wrongly in 3 of the 11 that didn't. It was off by 78 K (16%; +58 K) in 18 lowest reported temperatures of growth, against 47 K for guessing, and by 267 K (50%; +255 K) in 8 of decomposition, or 126 K (24%; +37 K) with graphite, against 86 K. Temperatures outside 50 to 650 °C count as those ends, and without graphite 9 of the 15 precursors didn't decompose below 650 °C. Most of the processes that grew the metal burn the ligands of Ru, Rh or Ir, and none confirms the model's growth from a chloride, or of a silicide or an aluminide. The model also missed our pass mark on published processes for Co, Cu, Ni, Pt, W and four nitrides, with no silicide or aluminide among them. They were listed beforehand, but the model was then changed after runs on closely related cycles, and a few weren't calculated. In rev-vdW-DF2 it grew the metal in 13 of 15 that did (7 if every adsorbate crowds every other, and 4 in RPBE), though two of those were only a Cu precursor's own decomposition. The count stayed at 13 until more of nitrogen's steps were added, which made it 14, but that came after these results had been seen, so the gain is no test. It grew the metal in just 2 of 12 more that had been set aside as poorer tests. It grew a conducting nitride in 2 of 10 that did, and only from 450 °C. Of 28 that gave an oxide, another nitride or nothing, it wrongly grew the conductor in 11 (4 with that crowding), and nothing in 14. With O₂ or O₃ as the only co-reactant, all 12 processes of Co, Cu, Ni and W really gave oxides, but it gave the metal in 7. It was off by a mean 122 K (23% of the absolute temperature; +89 K with its sign) in 11 lowest reported temperatures of growth, most of all on the nitrides, against 79 K for guessing their median. In 11 temperatures of decomposition, many only bounds and none on Cu or Ni, it was off by 264 K (51%; +264 K), or 135 K (26%; +84 K) with graphite, against 66 K. Those figures count as 650 °C the 2 that didn't grow below that, and the 7 that didn't decompose (1 with graphite)."], "members": [{"member": "Zr(CH3)2Cp2", "note": "None up to 923 K in RPBE. With shared crowding, 398 K. The precursor's carbon has no sink in the model's main runs, so any that stays shuts the face, and limits the growth by assumption. A lack of deposition by the precursor alone, or a window's upper end, is therefore no sign that it's stable. In the other limit, if its carbon can also become graphite with no barrier, which may be too easy, the precursor alone first goes on depositing at 500 °C in rev-vdW-DF2. Only bare C atoms and chains become graphite, so any other fragments can jam the face, and delay that by over 100 K.", "rev-vdW-DF2": 373.0, "r²SCAN+rVV10": 398.0, "optB88-vdW": 423.0}, {"member": "Zr(CH3O)(MeCp)2(CH3)", "note": "None up to 923 K in RPBE. With shared crowding, 423 K. The precursor's carbon has no sink in the model's main runs, so any that stays shuts the face, and limits the growth by assumption. A lack of deposition by the precursor alone, or a window's upper end, is therefore no sign that it's stable. In the other limit, if its carbon can also become graphite with no barrier, which may be too easy, the precursor alone still stops up to 650 °C in rev-vdW-DF2. Other residues, or fragments that don't reach bare C, can still shut the face, so that is no sign of stability either.", "rev-vdW-DF2": 398.0, "r²SCAN+rVV10": 398.0, "optB88-vdW": 423.0}, {"member": "Zr(N(CH3)2)3Cp", "note": "None up to 923 K in RPBE. With shared crowding, 548 K. The precursor's carbon has no sink in the model's main runs, so any that stays shuts the face, and limits the growth by assumption. A lack of deposition by the precursor alone, or a window's upper end, is therefore no sign that it's stable. In the other limit, if its carbon can also become graphite with no barrier, which may be too easy, the precursor alone first goes on depositing at 500 °C in rev-vdW-DF2. Only bare C atoms and chains become graphite, so any other fragments can jam the face, and delay that by over 100 K. Near or below the simulated amounts of N*, DFT's layers rebuild the face or react, so their saturation is unsure, and a real face may go on reacting.", "rev-vdW-DF2": 523.0, "r²SCAN+rVV10": 548.0, "optB88-vdW": 498.0}, {"member": "Zr(N(CH3)2)4", "note": "None up to 923 K in RPBE. With shared crowding, 373 K. Any metal from the precursor by itself grows at this compound face's rates, though it would soon cover the face, so such growth may be false. The precursor's carbon has no sink in the model's main runs, so any that stays shuts the face, and limits the growth by assumption. A lack of deposition by the precursor alone, or a window's upper end, is therefore no sign that it's stable. In the other limit, if its carbon can also become graphite with no barrier, which may be too easy, the precursor alone first goes on depositing at 225 °C in rev-vdW-DF2. Only bare C atoms and chains become graphite, so any other fragments can jam the face, and delay that by over 100 K. In rev-vdW-DF2 the equations couldn't be integrated at some temperatures up to 400 °C, which count as giving no growth. Near or below the simulated amounts of N*, DFT's layers rebuild the face or react, so their saturation is unsure, and a real face may go on reacting.", "rev-vdW-DF2": 348.0, "r²SCAN+rVV10": 423.0, "optB88-vdW": 348.0}, {"member": "ZrCp2Cl2", "note": "None up to 923 K in RPBE. With shared crowding, 398 K. The precursor's carbon has no sink in the model's main runs, so any that stays shuts the face, and limits the growth by assumption. A lack of deposition by the precursor alone, or a window's upper end, is therefore no sign that it's stable. In the other limit, if its carbon can also become graphite with no barrier, which may be too easy, the precursor alone first goes on depositing at 375 °C in rev-vdW-DF2. Only bare C atoms and chains become graphite, so any other fragments can jam the face, and delay that by over 100 K.", "rev-vdW-DF2": 373.0, "r²SCAN+rVV10": 398.0, "optB88-vdW": 423.0}, {"member": "ZrCpCl3", "note": "None up to 923 K in RPBE. With shared crowding, 373 K. The precursor's carbon has no sink in the model's main runs, so any that stays shuts the face, and limits the growth by assumption. A lack of deposition by the precursor alone, or a window's upper end, is therefore no sign that it's stable. In the other limit, if its carbon can also become graphite with no barrier, which may be too easy, the precursor alone first goes on depositing at 475 °C in rev-vdW-DF2. Only bare C atoms and chains become graphite, so any other fragments can jam the face, and delay that by over 100 K.", "rev-vdW-DF2": 473.0, "r²SCAN+rVV10": 498.0, "optB88-vdW": 473.0}], "agreement": {"margin": 25.0, "all methods": {"on_each_member's_sign": {"agree": 6, "disagree": 0}, "on_each_pair's_order": {"agree": 8, "disagree": 0, "too_close_to_tell": 7}}, "r²SCAN+rVV10 against rev-vdW-DF2": {"on_each_member's_sign": {"agree": 6, "disagree": 0}, "on_each_pair's_order": {"agree": 9, "disagree": 0, "too_close_to_tell": 6}, "mean_difference": 29.2, "mean_absolute_difference_as_percent_of_the_mean_size": 7.0, "mean_absolute_difference_in_changes_between_members_as_percent_of_their_mean_size": 31.2}, "optB88-vdW against rev-vdW-DF2": {"on_each_member's_sign": {"agree": 6, "disagree": 0}, "on_each_pair's_order": {"agree": 9, "disagree": 0, "too_close_to_tell": 6}, "mean_difference": 16.7, "mean_absolute_difference_as_percent_of_the_mean_size": 6.0, "mean_absolute_difference_in_changes_between_members_as_percent_of_their_mean_size": 45.8}}}, {"quantity": "the lowest temperature at which the precursor by itself goes on depositing if its carbon can also become graphite with no barrier, in K", "methods_and_checks": ["Our own mean-field simulations of thermal ALD on one face of the film, every 25 °C from 50 to 650 °C, with rate constants from plane-wave DFT: rev-vdW-DF2's structures and vibrations, and each functional's single points. Doses are 10 Pa of the precursor for 2 s and 100 Pa of each co-reactant for 10 s. optB88-vdW is close kin to rev-vdW-DF2, and RPBE has no dispersion, which can give a molecule a false barrier to landing. The model has only the film's own surface and buries free carbon only where a quantity says so, so it can miss the decomposition that ends a real window. It assumes that by-products never return, so that an uphill cycle can run, that a dose of Si or B limits itself, and that just one layer of a compound film can react in a cycle, and mixes freely. It also assumes that H and a co-reactant's own species don't crowd the precursor's, though in DFT's layers they do. Many windows rest on that, so a note gives rev-vdW-DF2's value with shared crowding where it differs. Each cycle has its own list of steps, whose choice can change a carbon-bearing precursor's growth hundreds of times, and decide whether there is any. A full layer can jam, since a step's products need their whole size in it, which can give a false lack of growth. Growth can be very sensitive to those sizes: making one residue 7% smaller cut one cycle's a hundredfold, and giving fragments that differ only in H their own sizes, in place of one, moved some onsets by over 200 K, in several functionals alike. Growth counts as the film's where it's near its composition, the precursor doesn't go on depositing with its residues, and no one foreign solid stays favoured, with over one atom a nm² of its foreign elements on the face, through all the doses (in unlimited growth, the precursor's) of the last cycle, or of most of the last ones where they swing. One usually is after some dose, so a real film may be impure. Growth doesn't count as self-limited where a longer dose of the precursor, or of a co-reactant with Al or Zn, was found to raise the deposit steeply, to several layers. All four functionals put every checked deposition from a halide, a carbonyl or RuO4 too far uphill, by about half of its enthalpy's mean size, so a lack of growth, or etching, may be false even where they agree. This model missed our pass mark against published processes (70% of each outcome right, and temperatures within 50 K, better than guessing their median and 75% in order). So did an earlier version, whose cases guided its changes. It ran at its own doses, on flat faces, and is fitted to no case, but wasn't built blind to any. Growth counted, self-limited or not, at any temperature that the paper tried, unless one foreign solid stayed favoured. The figures are rev-vdW-DF2's. Its new cases are too few for a pass. Of 6 processes that grew the metal, it grew it in 3, but all of those are just old cases with one more dose. In 6 that grew an oxide or a nitride, it grew no metal, but nothing else either. For 7 precursors, its temperatures of decomposition were a mean 219 K from the published ones (42% of the absolute temperature; +162 K with its sign), or 120 K (23%; +40 K) if their carbon can become graphite, against 85 K for guessing their median. Many of the published ones are only upper bounds, and one is disputed. On the old cases, which are no test of the changes, it grew the metal in 19 of the 24 that did (RPBE in 4, and rev-vdW-DF2 in 2 if every adsorbate crowds every other), and wrongly in 3 of the 11 that didn't. It was off by 78 K (16%; +58 K) in 18 lowest reported temperatures of growth, against 47 K for guessing, and by 267 K (50%; +255 K) in 8 of decomposition, or 126 K (24%; +37 K) with graphite, against 86 K. Temperatures outside 50 to 650 °C count as those ends, and without graphite 9 of the 15 precursors didn't decompose below 650 °C. Most of the processes that grew the metal burn the ligands of Ru, Rh or Ir, and none confirms the model's growth from a chloride, or of a silicide or an aluminide. The model also missed our pass mark on published processes for Co, Cu, Ni, Pt, W and four nitrides, with no silicide or aluminide among them. They were listed beforehand, but the model was then changed after runs on closely related cycles, and a few weren't calculated. In rev-vdW-DF2 it grew the metal in 13 of 15 that did (7 if every adsorbate crowds every other, and 4 in RPBE), though two of those were only a Cu precursor's own decomposition. The count stayed at 13 until more of nitrogen's steps were added, which made it 14, but that came after these results had been seen, so the gain is no test. It grew the metal in just 2 of 12 more that had been set aside as poorer tests. It grew a conducting nitride in 2 of 10 that did, and only from 450 °C. Of 28 that gave an oxide, another nitride or nothing, it wrongly grew the conductor in 11 (4 with that crowding), and nothing in 14. With O₂ or O₃ as the only co-reactant, all 12 processes of Co, Cu, Ni and W really gave oxides, but it gave the metal in 7. It was off by a mean 122 K (23% of the absolute temperature; +89 K with its sign) in 11 lowest reported temperatures of growth, most of all on the nitrides, against 79 K for guessing their median. In 11 temperatures of decomposition, many only bounds and none on Cu or Ni, it was off by 264 K (51%; +264 K), or 135 K (26%; +84 K) with graphite, against 66 K. Those figures count as 650 °C the 2 that didn't grow below that, and the 7 that didn't decompose (1 with graphite)."], "members": [{"member": "Zr(CH3)2Cp2", "note": "No temperature can be given in r²SCAN+rVV10 and RPBE. In rev-vdW-DF2 and r²SCAN+rVV10 it may lie at a temperature above 673 K whose equations couldn't be integrated. The precursor's carbon has no sink in the model's main runs, so any that stays shuts the face, and limits the growth by assumption. A lack of deposition by the precursor alone, or a window's upper end, is therefore no sign that it's stable. In the other limit, if its carbon can also become graphite with no barrier, which may be too easy, the precursor alone first goes on depositing at 500 °C in rev-vdW-DF2. Only bare C atoms and chains become graphite, so any other fragments can jam the face, and delay that by over 100 K.", "rev-vdW-DF2": 773.0, "optB88-vdW": 748.0}, {"member": "Zr(CH3O)(MeCp)2(CH3)", "note": "No temperature can be given in rev-vdW-DF2, r²SCAN+rVV10, optB88-vdW and RPBE. In rev-vdW-DF2 and r²SCAN+rVV10 it may lie at a temperature above 673 K whose equations couldn't be integrated. The precursor's carbon has no sink in the model's main runs, so any that stays shuts the face, and limits the growth by assumption. A lack of deposition by the precursor alone, or a window's upper end, is therefore no sign that it's stable. In the other limit, if its carbon can also become graphite with no barrier, which may be too easy, the precursor alone still stops up to 650 °C in rev-vdW-DF2. Other residues, or fragments that don't reach bare C, can still shut the face, so that is no sign of stability either."}, {"member": "Zr(N(CH3)2)3Cp", "note": "No temperature can be given in r²SCAN+rVV10 and RPBE. In rev-vdW-DF2 and r²SCAN+rVV10 it may lie at a temperature above 673 K whose equations couldn't be integrated. The precursor's carbon has no sink in the model's main runs, so any that stays shuts the face, and limits the growth by assumption. A lack of deposition by the precursor alone, or a window's upper end, is therefore no sign that it's stable. In the other limit, if its carbon can also become graphite with no barrier, which may be too easy, the precursor alone first goes on depositing at 500 °C in rev-vdW-DF2. Only bare C atoms and chains become graphite, so any other fragments can jam the face, and delay that by over 100 K. Near or below the simulated amounts of N*, DFT's layers rebuild the face or react, so their saturation is unsure, and a real face may go on reacting.", "rev-vdW-DF2": 773.0, "optB88-vdW": 748.0}, {"member": "Zr(N(CH3)2)4", "note": "No temperature can be given in RPBE. Any metal from the precursor by itself grows at this compound face's rates, though it would soon cover the face, so such growth may be false. The precursor's carbon has no sink in the model's main runs, so any that stays shuts the face, and limits the growth by assumption. A lack of deposition by the precursor alone, or a window's upper end, is therefore no sign that it's stable. In the other limit, if its carbon can also become graphite with no barrier, which may be too easy, the precursor alone first goes on depositing at 225 °C in rev-vdW-DF2. Only bare C atoms and chains become graphite, so any other fragments can jam the face, and delay that by over 100 K. In rev-vdW-DF2 the equations couldn't be integrated at some temperatures up to 400 °C, which count as giving no growth. Near or below the simulated amounts of N*, DFT's layers rebuild the face or react, so their saturation is unsure, and a real face may go on reacting.", "rev-vdW-DF2": 498.0, "r²SCAN+rVV10": 573.0, "optB88-vdW": 498.0}, {"member": "ZrCp2Cl2", "note": "No temperature can be given in RPBE. The precursor's carbon has no sink in the model's main runs, so any that stays shuts the face, and limits the growth by assumption. A lack of deposition by the precursor alone, or a window's upper end, is therefore no sign that it's stable. In the other limit, if its carbon can also become graphite with no barrier, which may be too easy, the precursor alone first goes on depositing at 375 °C in rev-vdW-DF2. Only bare C atoms and chains become graphite, so any other fragments can jam the face, and delay that by over 100 K.", "rev-vdW-DF2": 648.0, "r²SCAN+rVV10": 698.0, "optB88-vdW": 723.0}, {"member": "ZrCpCl3", "note": "No temperature can be given in RPBE. In rev-vdW-DF2 it may lie at a temperature above 673 K whose equations couldn't be integrated. With shared crowding, 723 K. The precursor's carbon has no sink in the model's main runs, so any that stays shuts the face, and limits the growth by assumption. A lack of deposition by the precursor alone, or a window's upper end, is therefore no sign that it's stable. In the other limit, if its carbon can also become graphite with no barrier, which may be too easy, the precursor alone first goes on depositing at 475 °C in rev-vdW-DF2. Only bare C atoms and chains become graphite, so any other fragments can jam the face, and delay that by over 100 K.", "rev-vdW-DF2": 748.0, "r²SCAN+rVV10": 748.0, "optB88-vdW": 723.0}], "agreement": {"margin": 25.0, "all methods": {"on_each_member's_sign": {"agree": 5, "disagree": 0}, "on_each_pair's_order": {"agree": 4, "disagree": 0, "too_close_to_tell": 6}}, "optB88-vdW against rev-vdW-DF2": {"on_each_member's_sign": {"agree": 5, "disagree": 0}, "on_each_pair's_order": {"agree": 4, "disagree": 0, "too_close_to_tell": 6}, "mean_difference": 0.0, "mean_absolute_difference_as_percent_of_the_mean_size": 4.4, "mean_absolute_difference_in_changes_between_members_as_percent_of_their_mean_size": 33.3}, "r²SCAN+rVV10 against rev-vdW-DF2": {"on_each_member's_sign": {"agree": 3, "disagree": 0}, "on_each_pair's_order": {"agree": 3, "disagree": 0}, "mean_difference": 41.7, "mean_absolute_difference_as_percent_of_the_mean_size": 6.6, "mean_absolute_difference_in_changes_between_members_as_percent_of_their_mean_size": 30.0}}}, {"quantity": "the width of the film's window of self-limited growth up to 400 °C, in K (25 for each temperature in it)", "methods_and_checks": ["Our own mean-field simulations of thermal ALD on one face of the film, every 25 °C from 50 to 650 °C, with rate constants from plane-wave DFT: rev-vdW-DF2's structures and vibrations, and each functional's single points. Doses are 10 Pa of the precursor for 2 s and 100 Pa of each co-reactant for 10 s. optB88-vdW is close kin to rev-vdW-DF2, and RPBE has no dispersion, which can give a molecule a false barrier to landing. The model has only the film's own surface and buries free carbon only where a quantity says so, so it can miss the decomposition that ends a real window. It assumes that by-products never return, so that an uphill cycle can run, that a dose of Si or B limits itself, and that just one layer of a compound film can react in a cycle, and mixes freely. It also assumes that H and a co-reactant's own species don't crowd the precursor's, though in DFT's layers they do. Many windows rest on that, so a note gives rev-vdW-DF2's value with shared crowding where it differs. Each cycle has its own list of steps, whose choice can change a carbon-bearing precursor's growth hundreds of times, and decide whether there is any. A full layer can jam, since a step's products need their whole size in it, which can give a false lack of growth. Growth can be very sensitive to those sizes: making one residue 7% smaller cut one cycle's a hundredfold, and giving fragments that differ only in H their own sizes, in place of one, moved some onsets by over 200 K, in several functionals alike. Growth counts as the film's where it's near its composition, the precursor doesn't go on depositing with its residues, and no one foreign solid stays favoured, with over one atom a nm² of its foreign elements on the face, through all the doses (in unlimited growth, the precursor's) of the last cycle, or of most of the last ones where they swing. One usually is after some dose, so a real film may be impure. Growth doesn't count as self-limited where a longer dose of the precursor, or of a co-reactant with Al or Zn, was found to raise the deposit steeply, to several layers. All four functionals put every checked deposition from a halide, a carbonyl or RuO4 too far uphill, by about half of its enthalpy's mean size, so a lack of growth, or etching, may be false even where they agree. This model missed our pass mark against published processes (70% of each outcome right, and temperatures within 50 K, better than guessing their median and 75% in order). So did an earlier version, whose cases guided its changes. It ran at its own doses, on flat faces, and is fitted to no case, but wasn't built blind to any. Growth counted, self-limited or not, at any temperature that the paper tried, unless one foreign solid stayed favoured. The figures are rev-vdW-DF2's. Its new cases are too few for a pass. Of 6 processes that grew the metal, it grew it in 3, but all of those are just old cases with one more dose. In 6 that grew an oxide or a nitride, it grew no metal, but nothing else either. For 7 precursors, its temperatures of decomposition were a mean 219 K from the published ones (42% of the absolute temperature; +162 K with its sign), or 120 K (23%; +40 K) if their carbon can become graphite, against 85 K for guessing their median. Many of the published ones are only upper bounds, and one is disputed. On the old cases, which are no test of the changes, it grew the metal in 19 of the 24 that did (RPBE in 4, and rev-vdW-DF2 in 2 if every adsorbate crowds every other), and wrongly in 3 of the 11 that didn't. It was off by 78 K (16%; +58 K) in 18 lowest reported temperatures of growth, against 47 K for guessing, and by 267 K (50%; +255 K) in 8 of decomposition, or 126 K (24%; +37 K) with graphite, against 86 K. Temperatures outside 50 to 650 °C count as those ends, and without graphite 9 of the 15 precursors didn't decompose below 650 °C. Most of the processes that grew the metal burn the ligands of Ru, Rh or Ir, and none confirms the model's growth from a chloride, or of a silicide or an aluminide. The model also missed our pass mark on published processes for Co, Cu, Ni, Pt, W and four nitrides, with no silicide or aluminide among them. They were listed beforehand, but the model was then changed after runs on closely related cycles, and a few weren't calculated. In rev-vdW-DF2 it grew the metal in 13 of 15 that did (7 if every adsorbate crowds every other, and 4 in RPBE), though two of those were only a Cu precursor's own decomposition. The count stayed at 13 until more of nitrogen's steps were added, which made it 14, but that came after these results had been seen, so the gain is no test. It grew the metal in just 2 of 12 more that had been set aside as poorer tests. It grew a conducting nitride in 2 of 10 that did, and only from 450 °C. Of 28 that gave an oxide, another nitride or nothing, it wrongly grew the conductor in 11 (4 with that crowding), and nothing in 14. With O₂ or O₃ as the only co-reactant, all 12 processes of Co, Cu, Ni and W really gave oxides, but it gave the metal in 7. It was off by a mean 122 K (23% of the absolute temperature; +89 K with its sign) in 11 lowest reported temperatures of growth, most of all on the nitrides, against 79 K for guessing their median. In 11 temperatures of decomposition, many only bounds and none on Cu or Ni, it was off by 264 K (51%; +264 K), or 135 K (26%; +84 K) with graphite, against 66 K. Those figures count as 650 °C the 2 that didn't grow below that, and the 7 that didn't decompose (1 with graphite)."], "members": [{"member": "Zr(CH3)2Cp2", "note": "The precursor's carbon has no sink in the model's main runs, so any that stays shuts the face, and limits the growth by assumption. A lack of deposition by the precursor alone, or a window's upper end, is therefore no sign that it's stable. In the other limit, if its carbon can also become graphite with no barrier, which may be too easy, the precursor alone first goes on depositing at 500 °C in rev-vdW-DF2. Only bare C atoms and chains become graphite, so any other fragments can jam the face, and delay that by over 100 K. Near or below the simulated amounts of N*, DFT's layers rebuild the face or react, so their saturation is unsure, and a real face may go on reacting.", "rev-vdW-DF2": 0.0, "r²SCAN+rVV10": 0.0, "optB88-vdW": 0.0, "RPBE": 0.0}, {"member": "Zr(CH3O)(MeCp)2(CH3)", "note": "The precursor's carbon has no sink in the model's main runs, so any that stays shuts the face, and limits the growth by assumption. A lack of deposition by the precursor alone, or a window's upper end, is therefore no sign that it's stable. In the other limit, if its carbon can also become graphite with no barrier, which may be too easy, the precursor alone still stops up to 650 °C in rev-vdW-DF2. Other residues, or fragments that don't reach bare C, can still shut the face, so that is no sign of stability either. Near or below the simulated amounts of N*, DFT's layers rebuild the face or react, so their saturation is unsure, and a real face may go on reacting.", "rev-vdW-DF2": 0.0, "r²SCAN+rVV10": 0.0, "optB88-vdW": 0.0, "RPBE": 0.0}, {"member": "Zr(N(CH3)2)3Cp", "note": "The precursor's carbon has no sink in the model's main runs, so any that stays shuts the face, and limits the growth by assumption. A lack of deposition by the precursor alone, or a window's upper end, is therefore no sign that it's stable. In the other limit, if its carbon can also become graphite with no barrier, which may be too easy, the precursor alone first goes on depositing at 500 °C in rev-vdW-DF2. Only bare C atoms and chains become graphite, so any other fragments can jam the face, and delay that by over 100 K. Near or below the simulated amounts of N*, DFT's layers rebuild the face or react, so their saturation is unsure, and a real face may go on reacting.", "rev-vdW-DF2": 0.0, "r²SCAN+rVV10": 0.0, "optB88-vdW": 0.0, "RPBE": 0.0}, {"member": "Zr(N(CH3)2)4", "note": "Any metal from the precursor by itself grows at this compound face's rates, though it would soon cover the face, so such growth may be false. The precursor's carbon has no sink in the model's main runs, so any that stays shuts the face, and limits the growth by assumption. A lack of deposition by the precursor alone, or a window's upper end, is therefore no sign that it's stable. In the other limit, if its carbon can also become graphite with no barrier, which may be too easy, the precursor alone first goes on depositing at 225 °C in rev-vdW-DF2. Only bare C atoms and chains become graphite, so any other fragments can jam the face, and delay that by over 100 K. In rev-vdW-DF2 the equations couldn't be integrated at some temperatures up to 400 °C, which count as giving no growth. At 350 °C in rev-vdW-DF2 the cycles don't settle, but swing, and their mean is given. Such swings need the model's uniform layer, and may not be real. In rev-vdW-DF2 at 350 °C a dose converts or removes nearly all of the main solid in the one layer within reach, so with a deeper reach it might go on. Near or below the simulated amounts of N*, DFT's layers rebuild the face or react, so their saturation is unsure, and a real face may go on reacting.", "rev-vdW-DF2": 0.0, "r²SCAN+rVV10": 0.0, "optB88-vdW": 0.0, "RPBE": 0.0}, {"member": "ZrBr4", "note": "In rev-vdW-DF2 the equations couldn't be integrated at some temperatures up to 400 °C, which count as giving no growth. In rev-vdW-DF2 at 350 °C a dose converts or removes nearly all of the main solid in the one layer within reach, so with a deeper reach it might go on. Near or below the simulated amounts of N*, DFT's layers rebuild the face or react, so their saturation is unsure, and a real face may go on reacting.", "rev-vdW-DF2": 0.0, "r²SCAN+rVV10": 0.0, "optB88-vdW": 0.0, "RPBE": 0.0}, {"member": "ZrCl4", "note": "In rev-vdW-DF2 the equations couldn't be integrated at some temperatures up to 400 °C, which count as giving no growth. In rev-vdW-DF2 at 325 to 350 °C a dose converts or removes nearly all of the main solid in the one layer within reach, so with a deeper reach it might go on. Near or below the simulated amounts of N*, DFT's layers rebuild the face or react, so their saturation is unsure, and a real face may go on reacting.", "rev-vdW-DF2": 0.0, "r²SCAN+rVV10": 0.0, "optB88-vdW": 0.0, "RPBE": 0.0}, {"member": "ZrCp2Cl2", "note": "The precursor's carbon has no sink in the model's main runs, so any that stays shuts the face, and limits the growth by assumption. A lack of deposition by the precursor alone, or a window's upper end, is therefore no sign that it's stable. In the other limit, if its carbon can also become graphite with no barrier, which may be too easy, the precursor alone first goes on depositing at 375 °C in rev-vdW-DF2. Only bare C atoms and chains become graphite, so any other fragments can jam the face, and delay that by over 100 K. Near or below the simulated amounts of N*, DFT's layers rebuild the face or react, so their saturation is unsure, and a real face may go on reacting.", "rev-vdW-DF2": 0.0, "r²SCAN+rVV10": 0.0, "optB88-vdW": 0.0, "RPBE": 0.0}, {"member": "ZrCpCl3", "note": "The precursor's carbon has no sink in the model's main runs, so any that stays shuts the face, and limits the growth by assumption. A lack of deposition by the precursor alone, or a window's upper end, is therefore no sign that it's stable. In the other limit, if its carbon can also become graphite with no barrier, which may be too easy, the precursor alone first goes on depositing at 475 °C in rev-vdW-DF2. Only bare C atoms and chains become graphite, so any other fragments can jam the face, and delay that by over 100 K. At 400 °C in optB88-vdW the cycles don't settle, but swing, and their mean is given. Such swings need the model's uniform layer, and may not be real. Near or below the simulated amounts of N*, DFT's layers rebuild the face or react, so their saturation is unsure, and a real face may go on reacting.", "rev-vdW-DF2": 0.0, "r²SCAN+rVV10": 0.0, "optB88-vdW": 0.0, "RPBE": 0.0}, {"member": "ZrF4", "note": "In rev-vdW-DF2 the equations couldn't be integrated at some temperatures up to 400 °C, which count as giving no growth. AlF or AlF3 or ZrF3 leaves as fast as its vapour pressure in the model allows at 275 to 350 °C in rev-vdW-DF2; 425 °C in r²SCAN+rVV10; 350 and 450 to 475 °C in optB88-vdW. That rate is an upper bound, and the pressure can be several powers of ten off, so any etching, onset or end of growth there is unsure. In rev-vdW-DF2 ZrF4's dose is over 10,000 times its vapour pressure at 50 to 225 °C, so it would probably just condense there. The model doesn't let it, so any growth there may be false. At 325 °C in r²SCAN+rVV10 the cycles don't settle, but swing, and their mean is given. Such swings need the model's uniform layer, and may not be real. Near or below the simulated amounts of N*, DFT's layers rebuild the face or react, so their saturation is unsure, and a real face may go on reacting.", "rev-vdW-DF2": 0.0, "r²SCAN+rVV10": 0.0, "optB88-vdW": 0.0, "RPBE": 0.0}, {"member": "ZrI4", "note": "In rev-vdW-DF2 the equations couldn't be integrated at some temperatures up to 400 °C, which count as giving no growth. At 325 °C in r²SCAN+rVV10; 325 °C in optB88-vdW the cycles don't settle, but swing, and their mean is given. Such swings need the model's uniform layer, and may not be real. In rev-vdW-DF2 at 325 to 350 °C a dose converts or removes nearly all of the main solid in the one layer within reach, so with a deeper reach it might go on. Near or below the simulated amounts of N*, DFT's layers rebuild the face or react, so their saturation is unsure, and a real face may go on reacting.", "rev-vdW-DF2": 0.0, "r²SCAN+rVV10": 0.0, "optB88-vdW": 0.0, "RPBE": 0.0}], "agreement": {"margin": 25.0, "all methods but RPBE": {"on_each_member's_sign": {"agree": 0, "disagree": 0, "too_close_to_tell": 10}, "on_each_pair's_order": {"agree": 0, "disagree": 0, "too_close_to_tell": 45}}, "all methods": {"on_each_member's_sign": {"agree": 0, "disagree": 0, "too_close_to_tell": 10}, "on_each_pair's_order": {"agree": 0, "disagree": 0, "too_close_to_tell": 45}}, "r²SCAN+rVV10 against rev-vdW-DF2": {"on_each_member's_sign": {"agree": 0, "disagree": 0, "too_close_to_tell": 10}, "on_each_pair's_order": {"agree": 0, "disagree": 0, "too_close_to_tell": 45}, "mean_difference": 0.0, "mean_absolute_difference_as_percent_of_the_mean_size": null, "mean_absolute_difference_in_changes_between_members_as_percent_of_their_mean_size": null}, "optB88-vdW against rev-vdW-DF2": {"on_each_member's_sign": {"agree": 0, "disagree": 0, "too_close_to_tell": 10}, "on_each_pair's_order": {"agree": 0, "disagree": 0, "too_close_to_tell": 45}, "mean_difference": 0.0, "mean_absolute_difference_as_percent_of_the_mean_size": null, "mean_absolute_difference_in_changes_between_members_as_percent_of_their_mean_size": null}, "RPBE against rev-vdW-DF2": {"on_each_member's_sign": {"agree": 0, "disagree": 0, "too_close_to_tell": 10}, "on_each_pair's_order": {"agree": 0, "disagree": 0, "too_close_to_tell": 45}, "mean_difference": 0.0, "mean_absolute_difference_as_percent_of_the_mean_size": null, "mean_absolute_difference_in_changes_between_members_as_percent_of_their_mean_size": null}}}]}